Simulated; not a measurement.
{"series": "Adsorption of compounds of Zr on Si₀.₅Ge₀.₅(100), with OH on each dimer's Si and H on its Ge, on alternate sides of the row", "what_changes": "the ligands", "about": "These values are gathered from the members' own records, and the series may have further members that aren't given here. A pair of members is compared in the methods that have both. The methods disagree on it if two put it in opposite orders, each by more than any stated margin, and it's otherwise too close to tell if one is within that margin. Signs are counted likewise. A percentage is null where the mean size is within the margin. Agreement between methods doesn't show that they're right.", "quantities": [{"quantity": "adsorption energy, in eV", "methods_and_checks": ["Plane-wave PAW DFT, with one adsorbate in a periodic slab's cell. A learned potential proposed the poses, r²SCAN+rVV10 relaxed the best, and the other functionals took its lowest structure, which they relaxed again on metals and left as it was elsewhere, so another form may be lower in them. Each value is for the lowest structure found in which the adsorbate stays whole, counted from the clean slab and the free adsorbate, and is negative for binding. A member that reacted in every start, or in effect in its lowest structure, is missing. Reactions weren't searched for and no barrier was calculated, so a member with no remark on a lower product may be only metastable too. Members can also differ in their cell, as each one's coverage shows, and unlike surfaces in their slab's thickness and in how fully they're ended."], "members": [{"member": "ZrCl4", "note": "0.8 per nm²; Zr bonded to the surface's O at 2.29 Å, hydrogen-bonded; its class is unchecked against measurements", "r²SCAN+rVV10": -1.21, "rev-vdW-DF2": -1.06, "RPBE-D3": -1.01, "HSE06-D3": -1.36, "ωB97M-V": -1.35}, {"member": "Zr(NMe2)4", "note": "0.8 per nm²; Zr bonded to the surface's O at 2.23 Å; the search also met a lower product of a reaction, at -2.43 eV in r²SCAN+rVV10; its class is unchecked against measurements", "r²SCAN+rVV10": -1.25, "rev-vdW-DF2": -1.1, "RPBE-D3": -0.94, "HSE06-D3": -1.31, "ωB97M-V": -1.38}, {"member": "ZrCp(NMe2)3", "note": "0.8 per nm²; Zr bonded to the surface's O at 2.24 Å; the search also met a lower product of a reaction, at -2.28 eV in r²SCAN+rVV10; its class is unchecked against measurements", "r²SCAN+rVV10": -1.07, "rev-vdW-DF2": -0.89, "RPBE-D3": -0.73, "HSE06-D3": -1.13, "ωB97M-V": -1.26}, {"member": "Zr(NEtMe)4", "note": "0.4 per nm²; hydrogen-bonded; the search also met a lower product of a reaction, at -2.38 eV in r²SCAN+rVV10; its class is unchecked against measurements. ", "r²SCAN+rVV10": -1.09, "rev-vdW-DF2": -0.93, "RPBE-D3": -1.01, "HSE06-D3": -1.11, "ωB97M-V": -1.07}], "agreement": {"margin": 0.05, "all methods": {"on_each_member's_sign": {"agree": 4, "disagree": 0}, "on_each_pair's_order": {"agree": 2, "disagree": 2, "too_close_to_tell": 2}}, "rev-vdW-DF2 against r²SCAN+rVV10": {"on_each_member's_sign": {"agree": 4, "disagree": 0}, "on_each_pair's_order": {"agree": 4, "disagree": 0, "too_close_to_tell": 2}, "mean_difference": 0.16, "mean_absolute_difference_as_percent_of_the_mean_size": 13.9, "mean_absolute_difference_in_changes_between_members_as_percent_of_their_mean_size": 15.2}, "RPBE-D3 against r²SCAN+rVV10": {"on_each_member's_sign": {"agree": 4, "disagree": 0}, "on_each_pair's_order": {"agree": 2, "disagree": 1, "too_close_to_tell": 3}, "mean_difference": 0.233, "mean_absolute_difference_as_percent_of_the_mean_size": 20.1, "mean_absolute_difference_in_changes_between_members_as_percent_of_their_mean_size": 134.8}, "HSE06-D3 against r²SCAN+rVV10": {"on_each_member's_sign": {"agree": 4, "disagree": 0}, "on_each_pair's_order": {"agree": 4, "disagree": 0, "too_close_to_tell": 2}, "mean_difference": -0.0725, "mean_absolute_difference_as_percent_of_the_mean_size": 6.3, "mean_absolute_difference_in_changes_between_members_as_percent_of_their_mean_size": 59.1}, "ωB97M-V against r²SCAN+rVV10": {"on_each_member's_sign": {"agree": 4, "disagree": 0}, "on_each_pair's_order": {"agree": 4, "disagree": 0, "too_close_to_tell": 2}, "mean_difference": -0.11, "mean_absolute_difference_as_percent_of_the_mean_size": 10.4, "mean_absolute_difference_in_changes_between_members_as_percent_of_their_mean_size": 97.0}}}]}